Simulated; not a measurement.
{"material": "amorphous As₁₆Sb₈Se₇₆", "family": "chalcogenide glasses", "design": {"Ge": 0, "As": 16, "Sb": 8, "Si": 0, "Ga": 0, "chalcogens": {"Se": 100}}, "nominal_atomic_percent": {"As": 16, "Sb": 8, "Se": 76.0}, "method": "One small cell of this glass. Two learned potentials were used, both NEPs fitted to r²SCAN-D3. The second is the first, fitted further with 1,739 structures of Sb with S, Se or Te. The second quenched this cell from the melt, at the density of its own larger glasses. The first's quench, which is also among the runs, only gave the glass's own record its density. r²SCAN-D3 in the DFT code relaxed the atoms without spin, with the volume held, and HSE06 was run on the result. A gap lies between a cell's highest filled and lowest empty levels at Γ. The gap without tail states leaves about four orbitals per hundred atoms out of each band. The formation energy is from the elements' crystals, with no correction. The quench is many orders of magnitude faster than any real melt's, and the glass has no hydrogen or pores, so a deposited film may be denser or lighter. This composition may crystallise or unmix when it is really melted. The potentials' structures are approximate, which can leave the gaps a little too narrow, and the second's haven't been compared with measurements. No glass with Sb and without Ge was compared with measurements.", "check_against_measurements": "None of these values has been checked against measurements.", "atoms_in_the_cell": {"As": 13, "Sb": 7, "Se": 62}, "shows_crystalline_order": false, "formation_energy_ev_per_atom": -0.01, "r2scan_gap_ev": null, "r2scan_gap_without_tail_states_ev": 1.529, "hse06_gap_ev": null, "hse06_gap_without_tail_states_ev": 2.053, "relaxation": {"converged": true, "largest_force_left_ev_per_angstrom": 0.022}, "structure_from_the_learned_potential": {"cubic_cell_side_angstrom": 13.615, "positions_angstrom": {"As": [[3.8, 7.416, 2.665], [10.034, 5.14, 11.463], [1.636, 1.392, 6.852], [4.615, 10.711, 2.418], [9.718, 7.322, 8.678], [3.098, 4.04, 1.523], [1.093, 9.581, 2.577], [11.071, 10.748, 7.699], [1.771, 3.116, 9.717], [10.649, 3.043, 7.631], [5.648, 10.7, 8.74], [8.145, 8.461, 11.693], [3.618, 7.83, 8.118]], "Sb": [[12.606, 10.201, 12.232], [0.038, 5.838, 13.114], [12.833, 3.368, 4.564], [6.333, 4.151, 12.102], [8.621, 6.833, 1.254], [12.703, 12.891, 5.174], [3.324, 4.888, 5.7]], "Se": [[5.687, 0.15, 6.616], [7.233, 8.853, 4.176], [1.643, 9.08, 0.24], [10.505, 11.285, 11.058], [2.113, 2.196, 2.821], [3.228, 12.397, 3.416], [8.757, 3.959, 13.099], [6.916, 0.564, 3.135], [12.568, 9.166, 6.594], [12.33, 1.491, 1.645], [10.189, 7.513, 12.753], [5.449, 2.345, 0.258], [6.946, 2.66, 2.048], [0.661, 11.766, 10.912], [0.463, 10.658, 5.64], [1.993, 5.799, 2.874], [5.658, 8.796, 7.269], [2.291, 9.815, 8.763], [10.898, 6.701, 4.405], [13.31, 0.098, 7.566], [3.571, 4.8, 9.782], [7.642, 0.626, 11.144], [2.538, 7.461, 6.047], [12.164, 4.133, 11.79], [1.011, 6.994, 10.93], [8.688, 9.232, 2.393], [11.993, 3.82, 2.117], [4.863, 4.474, 7.848], [7.261, 1.365, 5.355], [6.651, 7.559, 13.341], [6.103, 10.913, 4.284], [5.779, 5.286, 4.843], [6.478, 2.361, 10.169], [2.818, 0.334, 13.045], [12.795, 8.326, 10.374], [9.878, 1.348, 10.751], [4.153, 12.906, 11.418], [8.883, 6.062, 6.762], [12.55, 5.689, 5.726], [1.695, 3.839, 13.167], [3.578, 2.189, 4.631], [0.601, 0.06, 12.26], [5.91, 12.054, 0.851], [10.205, 12.154, 1.102], [0.785, 3.612, 7.556], [5.001, 11.031, 12.549], [3.502, 7.612, 0.276], [3.567, 11.549, 7.837], [10.395, 11.909, 5.726], [10.557, 2.386, 5.324], [7.172, 12.138, 7.519], [12.033, 7.145, 2.378], [10.179, 0.878, 0.865], [8.434, 4.025, 7.822], [8.966, 11.454, 12.796], [7.72, 6.8, 9.975], [2.941, 1.211, 8.875], [5.655, 5.83, 2.574], [1.208, 11.988, 2.263], [10.033, 0.85, 8.491], [9.025, 9.456, 7.78], [12.295, 9.512, 2.377]]}}, "structure_relaxed_by_dft": {"cubic_cell_side_angstrom": 13.615, "positions_angstrom": {"As": [[3.897, 7.458, 2.6], [9.75, 5.311, 11.54], [1.689, 1.105, 6.768], [4.667, 10.877, 2.446], [9.512, 7.447, 8.832], [2.953, 4.25, 1.404], [1.14, 9.487, 2.487], [11.231, 10.535, 7.493], [1.752, 3.034, 9.612], [10.614, 2.883, 7.622], [5.589, 10.722, 8.537], [8.257, 8.673, 11.908], [3.724, 7.737, 8.224]], "Sb": [[13.091, 10.563, 12.305], [13.412, 5.842, 12.913], [12.724, 2.994, 4.611], [5.987, 4.084, 12.478], [8.549, 6.835, 1.503], [12.847, 12.644, 4.964], [3.365, 4.747, 5.559]], "Se": [[5.688, 0.286, 6.935], [6.998, 8.96, 4.249], [1.402, 8.488, 0.229], [10.876, 11.632, 11.46], [2.053, 2.413, 2.657], [3.024, 12.477, 3.257], [8.537, 3.943, 13.092], [7.22, 0.553, 3.495], [12.537, 8.98, 6.225], [12.607, 1.626, 1.132], [10.177, 7.424, 12.925], [5.384, 2.281, 0.67], [7.471, 2.187, 1.922], [0.734, 12.099, 10.637], [0.628, 10.47, 5.673], [1.998, 6.006, 2.867], [5.69, 8.711, 7.196], [2.68, 9.816, 9.074], [10.969, 6.418, 4.386], [13.174, 0.123, 7.297], [3.567, 4.635, 9.577], [7.412, 0.714, 11.253], [2.421, 7.25, 6.356], [11.757, 4.079, 11.834], [0.719, 6.984, 10.729], [9.008, 8.959, 2.983], [12.144, 3.675, 2.157], [4.84, 4.105, 7.683], [6.974, 1.686, 5.651], [6.731, 7.932, 13.613], [6.188, 11.153, 4.271], [5.809, 5.707, 4.859], [6.037, 2.444, 10.472], [2.862, 0.607, 12.899], [12.664, 8.644, 10.566], [9.603, 1.292, 10.692], [4.278, 13.058, 11.503], [8.768, 6.028, 7.043], [12.732, 5.437, 5.562], [1.66, 4.07, 12.928], [3.924, 2.271, 4.06], [0.568, 0.355, 11.987], [6.096, 11.889, 0.802], [10.158, 12.402, 1.566], [1.076, 3.408, 7.292], [4.854, 11.063, 12.601], [3.664, 7.84, 0.193], [3.494, 11.45, 7.59], [10.504, 11.828, 5.543], [10.275, 2.422, 5.284], [7.248, 12.125, 7.438], [11.93, 7.064, 2.334], [10.271, 1.026, 0.984], [8.484, 3.968, 8.104], [9.357, 11.302, 13.218], [7.446, 7.292, 10.145], [2.748, 0.962, 8.937], [5.664, 5.765, 2.513], [1.322, 11.797, 1.777], [9.765, 0.762, 8.397], [9.112, 9.344, 7.407], [12.351, 9.41, 2.331]]}}, "notes_on_the_results": {"why_null": "Values of r2scan_gap_ev and hse06_gap_ev that aren't known to be sound are left out."}, "run_times": ["the first learned potential's quench at 0.5 K/ps in LAMMPS, 4 melts to a run, 4 runs (400 atoms): 4,062 to 4,581 s each on 4 vCPUs (AMD EPYC, Intel Xeon).", "the second learned potential's quench at 0.5 K/ps in LAMMPS, 16 melts to a run: 6,333 s on 16 vCPUs (AMD EPYC).", "the second learned potential's quench of small cells in LAMMPS, 6 cells to a run: 140 s on 8 vCPUs (AMD EPYC).", "r²SCAN-D3 relaxation of the atoms in the DFT code, 6 cells to a run: 491 s on 16 vCPUs (Intel Xeon).", "HSE06 single point, 6 cells to a run: 795 s on 16 vCPUs (Intel Xeon).", "r²SCAN-D3 single point, 6 cells to a run: 90 s on 16 vCPUs (AMD EPYC)."]}